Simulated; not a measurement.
{"subject": "Diffusion of W along the Σ7 (0001) twist boundary of Ru (hcp)", "series": ["Solutes and the host's own atoms diffusing along the Σ7 (0001) twist boundary of Ru (hcp), in which the moving element changes", "Diffusion of W along grain boundaries of Ru (hcp), in which the boundary changes", "Diffusion of W along the Σ7 (0001) twist boundary of metals, in which the host changes"], "method": "Plane-wave PAW r²SCAN, at a cutoff of 450 eV, with no spin–orbit coupling, zero-point energy, tunnelling or entropy. The periodic cell has 252 sites and one defect, 12.4 Å from its images. Its size is fixed, as are the atoms at its second boundary, 12.9 Å away. The perfect crystal's cell has 96 sites, and meshes that are about as dense. A learned potential proposed the defect's forms and the hops between them, some of several atoms at once, within about 4.5 Å of the boundary. An optimiser of ours then relaxed on r²SCAN's forces the forms that might be lowest, and the forms and saddles of the lowest routes, aiming at 0.03 eV/Å, on 4 k-points and with a Gaussian smearing of 0.25 eV. Those runs had no spin. It passed by those of the host's hops that the potential, corrected by the case's DFT results, put about 0.3 eV or more under their route's top. Hops in which atoms pass from site to site in a ring round the cell were left out. Each relaxed hop was traced from end to end, in steps that move no atom by more than about 1 Å, so a short one may have no points but its ends and its top. No frequencies were calculated. Each energy is a single point on 20 k-points, with a search for lower electronic states, extrapolated from a smearing of 0.15 eV. There the program solves a few k-points and interpolates to the rest, and the search's trials take a coarser mesh. The other methods are such single points on r²SCAN's deciding structures, on 20 k-points, scaled to their own volume of Ru: PBEsol (360 eV, lengths × 0.9954) and RPBE (360 eV, lengths × 1.0116). Lengths, charges and moments are r²SCAN's. A route is a chain of hops that carries W on without end, at least partly along the named direction, and its migration barrier is its highest point over that defect's lowest form. A guest and its vacancy or extra atom travel together, within about half the cell's width, so routes on which they part are left out. Each activation energy counts from the lowest state in its own cell, so where the boundary binds the mover it can have a higher one than the crystal and still carry more. An activation energy adds the cost of forming that defect from the lowest state of W in the same cell, with the host's atoms taken from or given to the perfect crystal.", "known_errors": "In random cases without a gap, a second search, twice as hard and on another potential, changed the easiest direction's value by 0.03 eV on average (2% of the mean value), and by over 0.1 eV in 4 of 32, and the other direction's by 0.02 eV on average (1% of the mean value), and by over 0.1 eV in 3 of 32. In tests, mostly of metals' grain boundaries, a new search in a cell of about twice the area changed the easiest direction's value by 0.15 eV on average (8% of the mean value), and by over 0.1 eV in 7 of 12, and the other direction's by 0.13 eV on average (6% of the mean value), and by over 0.1 eV in 3 of 11. One ordered boundary or interface at 0 K isn't a real one, which is more disordered and has many routes.", "lab_check": "This sort missed its lab check, of activation energies in metals. Differences between guests in one metal were off by 0.41 eV, or 148% of their measured size. Differences between metals' self-diffusion were off by 0.50 eV, or 54% of their measured size. Most guests' measurements are of the triple product, which includes segregation, and were compared with the route's top over the guest in the perfect crystal. The median of three of our higher-energy boundaries stood for a polycrystal. Each was taken in its easiest direction, though a real polycrystal needs the harder ones too.", "clean_boundary": {"method": "r²SCAN", "crystal": "hcp", "sigma": 7, "disorientation_deg": 21.79, "energy_J_m2": 1.159, "excess_volume_A": 0.14, "work_of_separation_J_m2": 4.52, "roomiest_hole_radius_A": 1.98, "roomiest_hole_radius_in_the_bulk_A": 1.89, "repeat_in_coincidence_cells": 1, "found_by": "A search of 5,149 trials on interatomic potentials, ranked by the learned PET-MAD, varied the grains' slide, the boundary's number of atoms and its repeat, at the crystal's composition. r²SCAN relaxed the lowest candidates, and this is the lowest of those that ended soundly, or the simplest that ties with it. Another form lies within 3% of its energy."}, "in_the_perfect_crystal": [{"defect": "W on a site", "searched": {"PET-MAD": {"starts": 5, "forms": 1}, "r²SCAN": {"forms": 1}}, "forms": [{"form": "A", "W": {"neighbours_A": {"Ru": [2.65, 2.65, 2.65, 2.65, 2.65, 2.65, 2.72, 2.72, 2.72, 2.72, 2.72, 2.72]}, "next_atom_beyond_those_A": 3.78, "Voronoi_volume_A3": 13.7, "from_the_nearest_Ru_site_A": 0.0, "Bader_charge_e": 0.91}, "over_the_lowest_form_eV": {"r²SCAN": 0.0}}], "lowest_form_over_the_lowest_state_of_W_here_eV": {"r²SCAN": 0.0, "PBEsol": 0.0, "RPBE": 0.0}}, {"defect": "W in place of Ru, with one Ru vacancy", "searched": {"PET-MAD": {"starts": 40, "forms": 15, "paths": 51}, "r²SCAN": {"forms": 11, "paths": 4, "further_tops_looked_at": 9}}, "forms": [{"form": "A", "W": {"neighbours_A": {"Ru": [2.65, 2.65, 2.65, 2.65, 2.65, 2.65, 2.72, 2.72, 2.72, 2.72, 2.73, 2.74]}, "next_atom_beyond_those_A": 3.77, "Voronoi_volume_A3": 13.7, "from_the_nearest_Ru_site_A": 0.0, "Bader_charge_e": 0.93}, "emptiest_Ru_site_before_it_was_emptied": {"neighbours_A": {"Ru": [2.64, 2.64, 2.64, 2.64, 2.64, 2.64, 2.7, 2.7, 2.7, 2.7, 2.7, 2.7]}, "next_atom_beyond_those_A": 3.78, "Voronoi_volume_A3": 13.5}, "nearest_atom_to_that_site_now_A": 2.61, "W_to_that_A": 5.41, "over_the_lowest_form_eV": {"r²SCAN": 0.0}}, {"form": "B", "W": {"neighbours_A": {"Ru": [2.63, 2.63, 2.64, 2.64, 2.68, 2.68, 2.68, 2.72, 2.72, 2.77, 2.77]}, "next_atom_beyond_those_A": 3.72, "Voronoi_volume_A3": 14.9, "from_the_nearest_Ru_site_A": 0.08, "Bader_charge_e": 0.89}, "emptiest_Ru_site_before_it_was_emptied": {"neighbours_A": {"Ru": [2.64, 2.64, 2.64, 2.64, 2.64, 2.64, 2.7, 2.7, 2.7, 2.7, 2.7, 2.7]}, "next_atom_beyond_those_A": 3.78, "Voronoi_volume_A3": 13.5}, "nearest_atom_to_that_site_now_A": 2.57, "W_to_that_A": 2.57, "over_the_lowest_form_eV": {"r²SCAN": 0.04}}, {"form": "C", "W": {"neighbours_A": {"Ru": [2.65, 2.65, 2.65, 2.65, 2.65, 2.66, 2.71, 2.72, 2.72, 2.72, 2.72, 2.76]}, "next_atom_beyond_those_A": 3.77, "Voronoi_volume_A3": 13.7, "from_the_nearest_Ru_site_A": 0.0, "Bader_charge_e": 0.91}, "emptiest_Ru_site_before_it_was_emptied": {"neighbours_A": {"Ru": [2.64, 2.64, 2.64, 2.64, 2.64, 2.64, 2.7, 2.7, 2.7, 2.7, 2.7, 2.7]}, "next_atom_beyond_those_A": 3.78, "Voronoi_volume_A3": 13.5}, "nearest_atom_to_that_site_now_A": 2.6, "W_to_that_A": 4.65, "over_the_lowest_form_eV": {"r²SCAN": 0.07}}, {"form": "D", "W": {"neighbours_A": {"Ru": [2.65, 2.65, 2.65, 2.65, 2.66, 2.66, 2.72, 2.72, 2.72, 2.72, 2.73, 2.73]}, "next_atom_beyond_those_A": 3.78, "Voronoi_volume_A3": 13.7, "from_the_nearest_Ru_site_A": 0.0, "Bader_charge_e": 0.91}, "emptiest_Ru_site_before_it_was_emptied": {"neighbours_A": {"Ru": [2.64, 2.64, 2.64, 2.64, 2.64, 2.64, 2.7, 2.7, 2.7, 2.7, 2.7, 2.7]}, "next_atom_beyond_those_A": 3.78, "Voronoi_volume_A3": 13.5}, "nearest_atom_to_that_site_now_A": 2.61, "W_to_that_A": 6.02, "over_the_lowest_form_eV": {"r²SCAN": 0.08}}], "lowest_form_over_the_lowest_state_of_W_here_eV": {"r²SCAN": 2.81, "PBEsol": 3.04, "RPBE": 2.64}, "main_hops": [{"hop": 1, "between_forms": ["B", "B"], "atoms_that_move_A": [["W", 2.49]], "W_at_the_top": {"neighbours_A": {"Ru": [2.45, 2.45, 2.45, 2.46]}, "next_atom_beyond_those_A": 2.98, "Voronoi_volume_A3": 17.3, "Bader_charge_e": 0.87}, "top_over_its_two_ends_eV": {"r²SCAN": [1.81, 1.81]}, "top_over_the_lowest_form_eV": {"r²SCAN": 1.85}}, {"hop": 2, "between_forms": ["C", "B"], "atoms_that_move_A": [["Ru", 2.67]], "Ru_at_the_top": {"neighbours_A": {"Ru": [2.4, 2.44, 2.44, 2.54, 2.79, 2.8, 2.83, 2.84]}, "next_atom_beyond_those_A": 3.45, "Voronoi_volume_A3": 16.7, "Bader_charge_e": 0.08}, "top_over_its_two_ends_eV": {"r²SCAN": [2.29, 2.33]}, "top_over_the_lowest_form_eV": {"r²SCAN": 2.37}}, {"hop": 3, "between_forms": ["D", "A"], "atoms_that_move_A": [["Ru", 2.57]], "Ru_at_the_top": {"neighbours_A": {"Ru": [2.45, 2.45, 2.45, 2.45]}, "next_atom_beyond_those_A": 2.94, "Voronoi_volume_A3": 17.2, "Bader_charge_e": 0.08}, "top_over_its_two_ends_eV": {"r²SCAN": [2.3, 2.38]}, "top_over_the_lowest_form_eV": {"r²SCAN": 2.38}}, {"hop": 4, "between_forms": ["D", "C"], "atoms_that_move_A": [["Ru", 2.69]], "Ru_at_the_top": {"neighbours_A": {"Ru": [2.39, 2.44, 2.44, 2.55, 2.8, 2.81, 2.81, 2.82]}, "next_atom_beyond_those_A": 3.47, "Voronoi_volume_A3": 16.7, "Bader_charge_e": 0.09}, "top_over_its_two_ends_eV": {"r²SCAN": [2.38, 2.38]}, "top_over_the_lowest_form_eV": {"r²SCAN": 2.46}}], "lowest_route_in_any_direction": {"hops_in_a_repeat": 14, "repeat_A": 4.26, "highest_hop": 4, "migration_barrier_eV": {"r²SCAN": 2.46, "PBEsol": 2.52, "RPBE": 2.26}}}, {"defect": "W as an interstitial, or on a site beside an interstitial Ru atom", "not_calculated": "The learned potential put this defect's forms, and any routes that it found, over 1 eV above another's."}], "at_the_boundary": [{"defect": "W on a site", "searched": {"PET-MAD": {"starts": 22, "forms": 6}, "r²SCAN": {"forms": 5}}, "forms": [{"form": "A", "W": {"height_A": 1.12, "neighbours_A": {"Ru": [2.59, 2.66, 2.66, 2.66, 2.66, 2.68, 2.71, 2.72, 2.74, 2.74, 2.78]}, "next_atom_beyond_those_A": 3.11, "Voronoi_volume_A3": 14.1, "from_the_nearest_Ru_site_A": 0.06, "Bader_charge_e": 0.88}, "over_the_lowest_form_eV": {"r²SCAN": 0.0}}, {"form": "B", "W": {"height_A": 3.24, "neighbours_A": {"Ru": [2.59, 2.64, 2.65, 2.66, 2.67, 2.68, 2.7, 2.71, 2.71, 2.71, 2.71, 2.75]}, "next_atom_beyond_those_A": 3.67, "Voronoi_volume_A3": 13.6, "from_the_nearest_Ru_site_A": 0.02, "Bader_charge_e": 0.94}, "over_the_lowest_form_eV": {"r²SCAN": 0.05}}, {"form": "C", "W": {"height_A": 3.28, "neighbours_A": {"Ru": [2.62, 2.63, 2.63, 2.65, 2.65, 2.65, 2.71, 2.71, 2.71, 2.71, 2.71, 2.71]}, "next_atom_beyond_those_A": 3.77, "Voronoi_volume_A3": 13.5, "from_the_nearest_Ru_site_A": 0.02, "Bader_charge_e": 0.93}, "over_the_lowest_form_eV": {"r²SCAN": 0.09}}], "lowest_form_over_the_lowest_state_of_W_here_eV": {"r²SCAN": 0.0, "PBEsol": 0.0, "RPBE": 0.0}}, {"defect": "W in place of Ru, with one Ru vacancy", "searched": {"PET-MAD": {"starts": 192, "forms": 180, "paths": 428}, "r²SCAN": {"forms": 32, "paths": 17, "further_tops_looked_at": 5}}, "forms": [{"form": "A", "W": {"height_A": 1.11, "neighbours_A": {"Ru": [2.62, 2.64, 2.66, 2.67, 2.68, 2.68, 2.69, 2.69, 2.75, 2.77, 2.8, 3.07]}, "next_atom_beyond_those_A": 3.42, "Voronoi_volume_A3": 14.2, "from_the_nearest_Ru_site_A": 0.1, "Bader_charge_e": 0.89}, "emptiest_Ru_site_before_it_was_emptied": {"height_A": 1.19, "neighbours_A": {"Ru": [2.48, 2.58, 2.58, 2.63, 2.63, 2.65, 2.73, 2.75, 2.75, 2.75]}, "next_atom_beyond_those_A": 3.11, "Voronoi_volume_A3": 14.1}, "nearest_atom_to_that_site_now_A": 2.34, "W_to_that_A": 5.25, "over_the_lowest_form_eV": {"r²SCAN": 0.0}}, {"form": "B", "W": {"height_A": 0.93, "neighbours_A": {"Ru": [2.69, 2.7, 2.72, 2.73, 2.73, 2.73, 2.75, 2.79, 2.79, 2.98, 3.16, 3.29]}, "next_atom_beyond_those_A": 3.66, "Voronoi_volume_A3": 17.3, "from_the_nearest_Ru_site_A": 0.27, "Bader_charge_e": 0.85}, "emptiest_Ru_site_before_it_was_emptied": {"height_A": 1.19, "neighbours_A": {"Ru": [2.48, 2.58, 2.58, 2.63, 2.63, 2.65, 2.73, 2.75, 2.75, 2.75]}, "next_atom_beyond_those_A": 3.11, "Voronoi_volume_A3": 14.1}, "nearest_atom_to_that_site_now_A": 2.22, "W_to_that_A": 2.22, "over_the_lowest_form_eV": {"r²SCAN": 0.04}}, {"form": "C", "W": {"height_A": 1.1, "neighbours_A": {"Ru": [2.59, 2.65, 2.66, 2.67, 2.67, 2.67, 2.7, 2.71, 2.71, 2.77, 2.77, 3.08]}, "next_atom_beyond_those_A": 3.74, "Voronoi_volume_A3": 14.1, "from_the_nearest_Ru_site_A": 0.07, "Bader_charge_e": 0.85}, "emptiest_Ru_site_before_it_was_emptied": {"height_A": 1.19, "neighbours_A": {"Ru": [2.48, 2.58, 2.58, 2.63, 2.63, 2.65, 2.73, 2.75, 2.75, 2.75]}, "next_atom_beyond_those_A": 3.11, "Voronoi_volume_A3": 14.1}, "nearest_atom_to_that_site_now_A": 2.32, "W_to_that_A": 3.43, "over_the_lowest_form_eV": {"r²SCAN": 0.04}}, {"form": "D", "W": {"height_A": 1.12, "neighbours_A": {"Ru": [2.57, 2.64, 2.66, 2.67, 2.67, 2.68, 2.71, 2.73, 2.74, 2.74, 2.83]}, "next_atom_beyond_those_A": 3.11, "Voronoi_volume_A3": 14.2, "from_the_nearest_Ru_site_A": 0.07, "Bader_charge_e": 0.88}, "emptiest_Ru_site_before_it_was_emptied": {"height_A": 1.19, "neighbours_A": {"Ru": [2.48, 2.58, 2.58, 2.63, 2.63, 2.65, 2.73, 2.75, 2.75, 2.75]}, "next_atom_beyond_those_A": 3.11, "Voronoi_volume_A3": 14.1}, "nearest_atom_to_that_site_now_A": 2.34, "W_to_that_A": 5.43, "over_the_lowest_form_eV": {"r²SCAN": 0.05}}, {"form": "E", "W": {"height_A": 1.13, "neighbours_A": {"Ru": [2.59, 2.64, 2.66, 2.66, 2.66, 2.67, 2.68, 2.72, 2.75, 2.77]}, "next_atom_beyond_those_A": 3.11, "Voronoi_volume_A3": 15.1, "from_the_nearest_Ru_site_A": 0.06, "Bader_charge_e": 0.85}, "emptiest_Ru_site_before_it_was_emptied": {"height_A": 1.19, "neighbours_A": {"Ru": [2.48, 2.58, 2.58, 2.63, 2.63, 2.65, 2.73, 2.75, 2.75, 2.75]}, "next_atom_beyond_those_A": 3.11, "Voronoi_volume_A3": 14.1}, "nearest_atom_to_that_site_now_A": 2.33, "W_to_that_A": 2.71, "over_the_lowest_form_eV": {"r²SCAN": 0.08}}, {"form": "F", "W": {"height_A": 1.01, "neighbours_A": {"Ru": [2.65, 2.68, 2.7, 2.7, 2.7, 2.71, 2.72, 2.72, 2.75, 2.81, 3.01, 3.3]}, "next_atom_beyond_those_A": 3.81, "Voronoi_volume_A3": 16.1, "from_the_nearest_Ru_site_A": 0.17, "Bader_charge_e": 0.86}, "emptiest_Ru_site_before_it_was_emptied": {"height_A": 1.16, "neighbours_A": {"Ru": [2.6, 2.61, 2.62, 2.63, 2.65, 2.7, 2.7, 2.72, 2.73, 2.74, 2.75]}, "next_atom_beyond_those_A": 3.11, "Voronoi_volume_A3": 14.0}, "nearest_atom_to_that_site_now_A": 2.45, "W_to_that_A": 2.45, "over_the_lowest_form_eV": {"r²SCAN": 0.31}}, {"form": "G", "W": {"height_A": 1.15, "neighbours_A": {"Ru": [2.48, 2.6, 2.6, 2.61, 2.62, 2.69, 2.77, 2.8, 2.81, 2.99]}, "next_atom_beyond_those_A": 3.26, "Voronoi_volume_A3": 15.3, "from_the_nearest_Ru_site_A": 0.1, "Bader_charge_e": 0.86}, "emptiest_Ru_site_before_it_was_emptied": {"height_A": 1.16, "neighbours_A": {"Ru": [2.6, 2.61, 2.62, 2.63, 2.65, 2.7, 2.7, 2.72, 2.73, 2.74, 2.75]}, "next_atom_beyond_those_A": 3.11, "Voronoi_volume_A3": 14.0}, "nearest_atom_to_that_site_now_A": 2.51, "W_to_that_A": 2.74, "over_the_lowest_form_eV": {"r²SCAN": 0.41}}], "lowest_form_over_the_lowest_state_of_W_here_eV": {"r²SCAN": 1.8, "PBEsol": 1.95, "RPBE": 1.69}, "main_hops": [{"hop": 1, "between_forms": ["E", "G"], "atoms_that_move_A": [["W", 2.71]], "W_at_the_top": {"height_A": 0.95, "neighbours_A": {"Ru": [2.44, 2.45, 2.55, 2.56, 2.63, 2.81, 2.94, 3.06]}, "next_atom_beyond_those_A": 3.4, "Voronoi_volume_A3": 17.1, "Bader_charge_e": 0.85}, "top_over_its_two_ends_eV": {"r²SCAN": [1.45, 1.13]}, "top_over_the_lowest_form_eV": {"r²SCAN": 1.53}}, {"hop": 2, "between_forms": ["B", "one that isn't listed"], "atoms_that_move_A": [["Ru", 2.73]], "Ru_at_the_top": {"height_A": 0.95, "neighbours_A": {"W": [2.4], "Ru": [2.46, 2.57, 2.57, 2.67, 2.82, 2.89]}, "next_atom_beyond_those_A": 3.12, "Voronoi_volume_A3": 17.1, "Bader_charge_e": -0.13}, "top_over_the_lowest_form_eV": {"r²SCAN": 1.63}}, {"hop": 3, "between_forms": ["one that isn't listed", "F"], "atoms_that_move_A": [["Ru", 2.56]], "Ru_at_the_top": {"height_A": 0.97, "neighbours_A": {"W": [2.46], "Ru": [2.49, 2.51, 2.56, 2.72, 2.74, 2.95, 3.06]}, "next_atom_beyond_those_A": 3.45, "Voronoi_volume_A3": 17.1, "Bader_charge_e": -0.1}, "top_over_the_lowest_form_eV": {"r²SCAN": 1.65}}, {"hop": 4, "between_forms": ["C", "F"], "atoms_that_move_A": [["Ru", 2.75]], "Ru_at_the_top": {"height_A": 0.93, "neighbours_A": {"Ru": [2.43, 2.45, 2.55, 2.59, 2.75, 2.96, 3.06], "W": [2.6]}, "next_atom_beyond_those_A": 3.4, "Voronoi_volume_A3": 17.1, "Bader_charge_e": -0.06}, "top_over_its_two_ends_eV": {"r²SCAN": [1.61, 1.34]}, "top_over_the_lowest_form_eV": {"r²SCAN": 1.66}}, {"hop": 5, "between_forms": ["one that isn't listed", "one that isn't listed"], "atoms_that_move_A": [["Ru", 2.74]], "Ru_at_the_top": {"height_A": 0.94, "neighbours_A": {"Ru": [2.45, 2.46, 2.54, 2.57, 2.63, 2.74, 2.93, 3.05]}, "next_atom_beyond_those_A": 3.33, "Voronoi_volume_A3": 17.0, "Bader_charge_e": 0.02}, "top_over_the_lowest_form_eV": {"r²SCAN": 1.67}}], "lowest_route_along_[3-1-20]": {"hops_in_a_repeat": 20, "repeat_A": {"[3-1-20]": 6.19, "[-15-40]": 3.58}, "highest_hop": 5, "migration_barrier_eV": {"r²SCAN": 1.67, "PBEsol": 1.78, "RPBE": 1.57}}, "lowest_route_along_[-15-40]": {"hops_in_a_repeat": 20, "repeat_A": {"[3-1-20]": 6.19, "[-15-40]": 3.58}, "highest_hop": 5, "migration_barrier_eV": {"r²SCAN": 1.67, "PBEsol": 1.78, "RPBE": 1.57}}}, {"defect": "W as an interstitial, or on a site beside an interstitial Ru atom", "not_calculated": "The learned potential put this defect's forms, and any routes that it found, over 1 eV above another's."}], "result": {"in the perfect crystal": {"carried_in_r²SCAN_by": "W in place of Ru, with one Ru vacancy", "activation_energy_eV": {"r²SCAN": 5.27, "PBEsol": 5.56, "RPBE": 4.9}}, "along [3-1-20]": {"carried_in_r²SCAN_by": "W in place of Ru, with one Ru vacancy", "activation_energy_eV": {"r²SCAN": 3.47, "PBEsol": 3.73, "RPBE": 3.27}}, "along [-15-40]": {"carried_in_r²SCAN_by": "W in place of Ru, with one Ru vacancy", "activation_energy_eV": {"r²SCAN": 3.47, "PBEsol": 3.73, "RPBE": 3.27}}, "segregation_energy_eV_negative_if_bound": {"r²SCAN": -0.13, "PBEsol": -0.14, "RPBE": -0.11}, "easiest_top_over_the_lowest_state_in_the_perfect_crystal_eV": {"r²SCAN": 3.34, "PBEsol": 3.59, "RPBE": 3.15}, "easiest_direction_less_the_perfect_crystal_eV": {"r²SCAN": -1.79, "PBEsol": -1.83, "RPBE": -1.64}, "agreement": "The methods agree on the sign. In r²SCAN, PBEsol and RPBE the activation energy is lower along the boundary. They span 0.19 eV, or 10% of the largest.", "with_the_segregation_energy_counted": {"about": "That difference plus the segregation energy is the change in the activation energy of the flux of W, while it's dilute and in equilibrium with the perfect crystal. A strongly bound one soon fills its sites, and then gains less.", "easiest_direction_less_the_perfect_crystal_eV": {"r²SCAN": -1.93, "PBEsol": -1.97, "RPBE": -1.75}, "agreement": "The methods agree on the sign. In r²SCAN, PBEsol and RPBE that flux has a lower activation energy along the boundary. They span 0.22 eV, or 11% of the largest."}, "log10_rates": {"about": "The common logarithm of (kT/h) exp(−E/kT), per second, with that activation energy as E. The prefactor is assumed, and entropies and correlation are left out, so it may be off by a few powers of ten.", "at_100_C": {"easiest direction": {"r²SCAN": -34.0, "PBEsol": -37.5, "RPBE": -31.3, "spread": 6.2}, "perfect crystal": {"r²SCAN": -58.3, "PBEsol": -62.2, "RPBE": -53.3, "spread": 8.9}}, "at_400_C": {"easiest direction": {"r²SCAN": -12.8, "PBEsol": -14.8, "RPBE": -11.3, "spread": 3.5}, "perfect crystal": {"r²SCAN": -26.3, "PBEsol": -28.5, "RPBE": -23.5, "spread": 5.0}}}}, "structures": {"of": "W in place of Ru, with one Ru vacancy, at the boundary, relaxed in r²SCAN", "cell_A": [[12.3917, 0.0, 0.0], [-6.1959, 10.7316, 0.0], [0.0, 0.0, 25.8435]], "boundary_at_z_A": 12.92, "symbols": "Ru Ru Ru Ru Ru Ru Ru Ru Ru Ru Ru Ru Ru Ru Ru Ru Ru Ru Ru Ru Ru Ru Ru Ru Ru Ru Ru Ru Ru Ru Ru Ru Ru Ru Ru Ru Ru Ru Ru Ru Ru Ru Ru Ru Ru Ru Ru Ru Ru Ru Ru Ru Ru Ru Ru Ru Ru Ru Ru Ru Ru Ru Ru Ru Ru Ru Ru Ru Ru Ru Ru Ru Ru Ru Ru Ru Ru Ru Ru Ru Ru Ru Ru Ru Ru Ru Ru Ru Ru Ru Ru Ru Ru Ru Ru Ru Ru Ru Ru Ru Ru Ru Ru Ru Ru Ru Ru Ru Ru Ru Ru Ru Ru Ru Ru Ru Ru Ru Ru Ru Ru Ru Ru Ru Ru Ru Ru Ru Ru Ru Ru Ru Ru Ru Ru Ru Ru Ru Ru Ru Ru Ru Ru Ru Ru Ru Ru Ru Ru Ru Ru Ru Ru Ru Ru Ru Ru Ru Ru Ru Ru Ru Ru Ru Ru Ru Ru Ru Ru Ru Ru Ru Ru Ru Ru Ru Ru Ru Ru Ru Ru Ru Ru Ru Ru Ru Ru Ru Ru Ru Ru Ru Ru Ru Ru Ru Ru Ru Ru Ru Ru Ru Ru Ru Ru Ru Ru Ru Ru Ru Ru Ru Ru Ru Ru Ru Ru Ru Ru Ru Ru Ru Ru Ru Ru Ru Ru Ru Ru Ru Ru Ru Ru Ru Ru Ru Ru Ru Ru Ru Ru Ru Ru Ru Ru Ru Ru Ru Ru Ru W", "lowest_form_A": [[2.06, 3.58, 1.09], [-0.6, 4.1, 1.16], [-2.34, 2.05, 1.16], [-3.25, 4.58, 1.16], [0.36, 1.55, 1.19], [1.16, 6.06, 1.19], [4.67, 3.12, 1.19], [-4.67, 3.12, 24.66], [-0.36, 1.55, 24.66], [-1.16, 6.06, 24.66], [2.34, 2.05, 24.69], [3.25, 4.58, 24.69], [0.6, 4.1, 24.69], [-2.06, 3.58, 24.75], [8.26, 7.15, 1.09], [5.6, 7.68, 1.16], [3.85, 5.62, 1.16], [2.94, 8.16, 1.16], [6.56, 5.12, 1.19], [7.35, 9.64, 1.19], [10.87, 6.7, 1.19], [1.52, 6.7, 24.66], [5.83, 5.12, 24.66], [5.04, 9.64, 24.66], [8.54, 5.62, 24.69], [9.45, 8.16, 24.69], [6.8, 7.68, 24.69], [4.13, 7.15, 24.75], [2.06, 10.73, 1.09], [-0.6, 11.26, 1.16], [-2.34, 9.2, 1.16], [-3.25, 11.74, 1.16], [0.36, 8.7, 1.19], [1.16, 13.22, 1.19], [4.67, 10.27, 1.19], [-4.67, 10.27, 24.66], [-0.36, 8.7, 24.66], [-1.16, 13.22, 24.66], [2.34, 9.2, 24.69], [3.25, 11.74, 24.69], [0.6, 11.26, 24.69], [-2.06, 10.73, 24.75], [-4.71, 4.07, 3.25], [-1.17, 1.04, 3.26], [-0.31, 5.62, 3.26], [3.24, 2.55, 3.26], [0.6, 3.08, 3.26], [2.37, 5.11, 3.26], [-2.06, 3.58, 3.3], [2.08, 3.58, 5.37], [-2.35, 2.05, 5.38], [-0.58, 4.09, 5.38], [-3.24, 4.61, 5.38], [0.32, 1.54, 5.39], [1.19, 6.13, 5.4], [4.73, 3.08, 5.4], [-0.28, 5.63, 7.53], [-1.17, 1.04, 7.52], [-4.7, 4.09, 7.53], [2.37, 5.12, 7.55], [0.61, 3.08, 7.56], [3.27, 2.56, 7.54], [-2.05, 3.58, 7.55], [2.09, 3.59, 9.64], [-3.21, 4.62, 9.66], [-0.57, 4.1, 9.66], [-2.34, 2.07, 9.67], [4.77, 3.07, 9.7], [1.19, 6.14, 9.68], [0.33, 1.54, 9.67], [-0.34, 5.64, 11.74], [-1.17, 1.12, 11.75], [-4.66, 4.03, 11.73], [2.36, 5.14, 11.77], [3.32, 2.57, 11.81], [-2.07, 3.6, 11.83], [2.08, 3.56, 14.05], [-2.37, 5.1, 14.08], [-3.27, 2.56, 14.05], [-0.64, 3.02, 14.07], [4.64, 4.01, 14.09], [0.35, 5.58, 14.11], [1.13, 1.08, 14.11], [-0.33, 1.52, 16.19], [-1.19, 6.1, 16.17], [-4.76, 3.05, 16.11], [3.22, 4.6, 16.19], [0.57, 4.07, 16.18], [2.35, 2.03, 16.19], [-2.09, 3.56, 16.22], [2.05, 3.57, 18.29], [-3.27, 2.55, 18.29], [-0.61, 3.06, 18.3], [-2.38, 5.1, 18.3], [1.16, 1.02, 18.32], [0.28, 5.61, 18.32], [4.7, 4.07, 18.31], [-1.19, 6.12, 20.45], [-0.31, 1.53, 20.45], [-4.73, 3.06, 20.44], [3.24, 4.59, 20.46], [0.58, 4.08, 20.46], [2.35, 2.04, 20.46], [-2.08, 3.57, 20.48], [2.06, 3.57, 22.54], [-3.24, 2.55, 22.58], [-0.6, 3.07, 22.59], [-2.37, 5.1, 22.58], [0.31, 5.62, 22.59], [1.16, 1.04, 22.59], [4.71, 4.07, 22.59], [1.49, 7.65, 3.26], [5.03, 4.62, 3.25], [5.89, 9.2, 3.26], [9.44, 6.13, 3.26], [6.79, 6.65, 3.26], [8.57, 8.68, 3.26], [4.14, 7.16, 3.3], [8.27, 7.16, 5.36], [3.85, 5.63, 5.38], [5.62, 7.67, 5.38], [2.96, 8.18, 5.38], [6.5, 5.11, 5.41], [7.39, 9.71, 5.4], [10.92, 6.66, 5.39], [5.91, 9.21, 7.53], [5.03, 4.61, 7.54], [1.5, 7.67, 7.53], [8.57, 8.69, 7.54], [6.8, 6.65, 7.55], [9.45, 6.14, 7.54], [4.15, 7.16, 7.56], [8.28, 7.16, 9.62], [2.99, 8.19, 9.66], [5.63, 7.67, 9.66], [3.85, 5.64, 9.68], [10.92, 6.67, 9.66], [7.39, 9.7, 9.67], [6.53, 5.11, 9.68], [5.86, 9.2, 11.73], [5.06, 4.7, 11.76], [1.54, 7.67, 11.73], [6.8, 6.65, 11.77], [8.6, 8.71, 11.76], [9.46, 6.14, 11.76], [4.18, 7.14, 11.83], [8.24, 7.14, 14.01], [3.82, 8.68, 14.08], [2.92, 6.14, 14.09], [5.58, 6.62, 14.08], [10.85, 7.6, 14.1], [6.53, 9.18, 14.11], [7.33, 4.66, 14.08], [5.86, 5.1, 16.17], [5.0, 9.68, 16.18], [1.47, 6.65, 16.18], [9.41, 8.17, 16.18], [6.77, 7.64, 16.18], [8.54, 5.61, 16.16], [4.12, 7.15, 16.22], [8.25, 7.14, 18.28], [2.94, 6.12, 18.3], [5.59, 6.64, 18.3], [3.82, 8.68, 18.3], [7.36, 4.59, 18.3], [6.48, 9.19, 18.32], [10.9, 7.65, 18.31], [5.01, 9.7, 20.45], [5.88, 5.1, 20.45], [1.47, 6.64, 20.45], [9.43, 8.17, 20.46], [6.78, 7.66, 20.46], [8.55, 5.62, 20.46], [4.12, 7.15, 20.48], [8.26, 7.15, 22.54], [2.95, 6.12, 22.59], [5.6, 6.65, 22.59], [3.82, 8.68, 22.59], [6.5, 9.19, 22.59], [7.36, 4.61, 22.59], [10.9, 7.65, 22.59], [-4.7, 11.23, 3.26], [-1.17, 8.2, 3.26], [-0.31, 12.78, 3.27], [3.24, 9.71, 3.26], [0.6, 10.23, 3.26], [2.37, 12.26, 3.26], [-2.06, 10.74, 3.3], [2.07, 10.74, 5.38], [-2.35, 9.21, 5.38], [-0.58, 11.25, 5.38], [-3.23, 11.76, 5.4], [0.31, 8.7, 5.39], [1.19, 13.28, 5.4], [4.73, 10.23, 5.39], [-0.29, 12.78, 7.54], [-1.16, 8.19, 7.53], [-4.69, 11.25, 7.54], [2.38, 12.28, 7.55], [0.6, 10.24, 7.55], [3.26, 9.72, 7.54], [-2.04, 10.74, 7.57], [2.08, 10.75, 9.63], [-3.2, 11.78, 9.7], [-0.56, 11.29, 9.68], [-2.34, 9.22, 9.66], [4.73, 10.25, 9.66], [1.16, 13.27, 9.66], [0.33, 8.71, 9.66], [-2.07, 10.7, 11.85], [-1.12, 8.26, 11.73], [-4.64, 11.19, 11.75], [0.62, 10.22, 11.78], [2.35, 12.28, 11.75], [3.28, 9.75, 11.76], [2.06, 10.72, 13.99], [-2.38, 12.25, 14.09], [-3.28, 9.72, 14.08], [-0.62, 10.19, 14.05], [4.65, 11.17, 14.12], [0.3, 12.75, 13.98], [1.14, 8.21, 14.12], [-0.33, 8.68, 16.17], [-1.19, 13.25, 16.15], [-4.73, 10.22, 16.18], [3.21, 11.75, 16.17], [0.56, 11.24, 16.13], [2.35, 9.2, 16.17], [-2.08, 10.72, 16.22], [2.04, 10.73, 18.27], [-3.26, 9.7, 18.3], [-0.6, 10.22, 18.29], [-2.37, 12.25, 18.3], [1.16, 8.17, 18.31], [0.28, 12.77, 18.3], [4.7, 11.23, 18.31], [-1.18, 13.28, 20.45], [-0.31, 8.68, 20.45], [-4.73, 10.22, 20.45], [3.23, 11.75, 20.45], [0.58, 11.24, 20.46], [2.35, 9.2, 20.46], [-2.07, 10.72, 20.48], [2.06, 10.73, 22.54], [-3.24, 9.7, 22.59], [-0.6, 10.23, 22.58], [-2.37, 12.26, 22.59], [0.31, 12.77, 22.59], [1.17, 8.19, 22.59], [4.7, 11.22, 22.59], [0.69, 3.07, 11.81]], "top_of_the_easiest_route_A": [[2.06, 3.58, 1.09], [-0.6, 4.1, 1.16], [-2.34, 2.05, 1.16], [-3.25, 4.58, 1.16], [0.36, 1.55, 1.19], [1.16, 6.06, 1.19], [4.67, 3.12, 1.19], [-4.67, 3.12, 24.66], [-0.36, 1.55, 24.66], [-1.16, 6.06, 24.66], [2.34, 2.05, 24.69], [3.25, 4.58, 24.69], [0.6, 4.1, 24.69], [-2.06, 3.58, 24.75], [8.26, 7.15, 1.09], [5.6, 7.68, 1.16], [3.85, 5.62, 1.16], [2.94, 8.16, 1.16], [6.56, 5.12, 1.19], [7.35, 9.64, 1.19], [10.87, 6.7, 1.19], [1.52, 6.7, 24.66], [5.83, 5.12, 24.66], [5.04, 9.64, 24.66], [8.54, 5.62, 24.69], [9.45, 8.16, 24.69], [6.8, 7.68, 24.69], [4.13, 7.15, 24.75], [2.06, 10.73, 1.09], [-0.6, 11.26, 1.16], [-2.34, 9.2, 1.16], [-3.25, 11.74, 1.16], [0.36, 8.7, 1.19], [1.16, 13.22, 1.19], [4.67, 10.27, 1.19], [-4.67, 10.27, 24.66], [-0.36, 8.7, 24.66], [-1.16, 13.22, 24.66], [2.34, 9.2, 24.69], [3.25, 11.74, 24.69], [0.6, 11.26, 24.69], [-2.06, 10.73, 24.75], [-4.72, 4.06, 3.26], [-1.18, 1.03, 3.26], [-0.33, 5.62, 3.26], [3.22, 2.54, 3.26], [0.58, 3.07, 3.26], [2.35, 5.1, 3.26], [-2.08, 3.57, 3.3], [2.04, 3.56, 5.37], [-2.39, 2.02, 5.38], [-0.61, 4.07, 5.39], [-3.27, 4.58, 5.38], [0.28, 1.51, 5.39], [1.15, 6.11, 5.41], [4.69, 3.05, 5.39], [-0.35, 5.6, 7.55], [-1.21, 1.0, 7.53], [-4.76, 4.05, 7.53], [2.32, 5.08, 7.54], [0.56, 3.04, 7.53], [3.2, 2.53, 7.55], [-2.1, 3.54, 7.55], [2.01, 3.55, 9.64], [-3.3, 4.51, 9.66], [-0.62, 4.03, 9.67], [-2.42, 2.0, 9.65], [4.66, 3.04, 9.66], [1.11, 6.09, 9.68], [0.26, 1.49, 9.66], [-1.22, 1.01, 11.72], [-4.77, 3.93, 11.73], [0.59, 2.95, 11.77], [2.26, 5.07, 11.8], [3.2, 2.53, 11.76], [-2.11, 3.52, 11.83], [2.11, 3.61, 14.03], [-2.26, 5.13, 14.06], [-3.2, 2.6, 14.07], [-0.55, 3.1, 14.08], [4.74, 4.1, 14.12], [0.45, 5.67, 14.08], [1.22, 1.12, 14.11], [-0.26, 1.58, 16.18], [-1.11, 6.17, 16.17], [-4.66, 3.13, 16.17], [3.28, 4.63, 16.18], [0.64, 4.12, 16.18], [2.42, 2.09, 16.19], [-2.02, 3.62, 16.21], [2.1, 3.6, 18.29], [-3.21, 2.59, 18.3], [-0.56, 3.1, 18.3], [-2.32, 5.14, 18.3], [1.22, 1.05, 18.31], [0.34, 5.65, 18.3], [4.76, 4.11, 18.31], [-1.15, 6.15, 20.45], [-0.28, 1.55, 20.45], [-4.69, 3.09, 20.45], [3.27, 4.62, 20.46], [0.62, 4.11, 20.46], [2.39, 2.06, 20.46], [-2.04, 3.6, 20.48], [2.08, 3.59, 22.54], [-3.22, 2.56, 22.59], [-0.58, 3.08, 22.59], [-2.36, 5.11, 22.58], [0.32, 5.63, 22.59], [1.18, 1.05, 22.59], [4.72, 4.08, 22.59], [1.47, 7.64, 3.26], [5.01, 4.61, 3.26], [5.87, 9.19, 3.26], [9.42, 6.12, 3.26], [6.78, 6.64, 3.26], [8.55, 8.67, 3.26], [4.12, 7.15, 3.3], [8.24, 7.13, 5.38], [3.81, 5.6, 5.38], [5.58, 7.64, 5.4], [2.93, 8.16, 5.39], [6.47, 5.09, 5.4], [7.35, 9.68, 5.38], [10.88, 6.63, 5.41], [5.87, 9.17, 7.54], [4.98, 4.58, 7.53], [1.43, 7.64, 7.55], [8.52, 8.66, 7.54], [6.76, 6.62, 7.56], [9.39, 6.09, 7.55], [4.09, 7.12, 7.56], [8.23, 7.16, 9.66], [2.91, 8.14, 9.67], [5.56, 7.62, 9.67], [3.77, 5.59, 9.66], [10.82, 6.65, 9.72], [7.34, 9.62, 9.66], [6.46, 5.06, 9.66], [5.76, 9.13, 11.76], [4.98, 4.63, 11.72], [1.49, 7.57, 11.79], [6.72, 6.59, 11.76], [9.88, 8.26, 11.98], [9.26, 5.89, 11.8], [4.05, 7.12, 11.82], [8.31, 7.2, 13.95], [3.92, 8.72, 14.07], [3.0, 6.17, 14.09], [5.66, 6.68, 14.08], [11.04, 7.7, 14.06], [6.59, 9.25, 14.08], [7.42, 4.72, 14.08], [5.94, 5.15, 16.17], [5.08, 9.73, 16.18], [1.54, 6.7, 16.19], [9.5, 8.22, 16.14], [6.85, 7.71, 16.15], [8.62, 5.69, 16.15], [4.18, 7.19, 16.22], [8.3, 7.19, 18.27], [2.99, 6.16, 18.3], [5.65, 6.68, 18.29], [3.87, 8.72, 18.31], [7.42, 4.64, 18.3], [6.54, 9.22, 18.32], [10.95, 7.69, 18.31], [5.04, 9.72, 20.45], [5.92, 5.13, 20.45], [1.5, 6.67, 20.45], [9.46, 8.2, 20.46], [6.81, 7.68, 20.45], [8.58, 5.64, 20.45], [4.16, 7.17, 20.48], [8.27, 7.16, 22.54], [2.97, 6.14, 22.59], [5.62, 6.66, 22.59], [3.84, 8.69, 22.59], [6.52, 9.21, 22.59], [7.38, 4.63, 22.59], [10.92, 7.66, 22.59], [-4.72, 11.22, 3.25], [-1.18, 8.18, 3.26], [-0.33, 12.76, 3.26], [3.23, 9.7, 3.26], [0.58, 10.22, 3.25], [2.36, 12.25, 3.26], [-2.08, 10.72, 3.3], [2.04, 10.71, 5.36], [-2.38, 9.18, 5.38], [-0.61, 11.22, 5.39], [-3.27, 11.74, 5.39], [0.28, 8.66, 5.4], [1.15, 13.26, 5.39], [4.7, 10.2, 5.39], [-0.34, 12.74, 7.53], [-1.21, 8.16, 7.54], [-4.76, 11.2, 7.53], [2.32, 12.22, 7.54], [0.55, 10.18, 7.55], [3.21, 9.68, 7.55], [-2.1, 10.72, 7.53], [2.02, 10.68, 9.62], [-3.29, 11.71, 9.68], [-0.63, 11.18, 9.67], [-2.41, 9.17, 9.6], [4.68, 10.2, 9.66], [1.11, 13.21, 9.64], [0.23, 8.62, 9.72], [-0.44, 12.7, 11.74], [-4.73, 11.08, 11.75], [0.54, 10.15, 11.78], [2.25, 12.18, 11.77], [3.24, 9.68, 11.75], [-2.1, 10.8, 11.82], [2.1, 10.76, 14.02], [-2.28, 12.31, 14.06], [-3.22, 9.79, 14.0], [-0.53, 10.28, 14.1], [4.74, 11.25, 14.12], [0.43, 12.82, 14.09], [1.22, 8.31, 14.11], [-0.25, 8.74, 16.18], [-1.12, 13.31, 16.17], [-4.66, 10.26, 16.18], [3.28, 11.8, 16.18], [0.64, 11.29, 16.18], [2.43, 9.24, 16.19], [-2.04, 10.76, 16.18], [2.1, 10.76, 18.29], [-3.21, 9.73, 18.29], [-0.56, 10.26, 18.3], [-2.32, 12.29, 18.3], [1.22, 8.22, 18.32], [0.34, 12.81, 18.31], [4.75, 11.27, 18.31], [-1.15, 13.3, 20.45], [-0.28, 8.71, 20.44], [-4.69, 10.25, 20.45], [3.27, 11.77, 20.46], [0.62, 11.26, 20.46], [2.39, 9.22, 20.46], [-2.04, 10.75, 20.47], [2.08, 10.74, 22.54], [-3.22, 9.72, 22.58], [-0.58, 10.24, 22.59], [-2.36, 12.27, 22.59], [0.32, 12.78, 22.59], [1.18, 8.2, 22.59], [4.72, 11.24, 22.59], [-0.51, 5.61, 11.77]]}, "run_times": ["search for forms and paths on the learned potential PET-MAD, 16 runs (95 to 252 atoms): 2 to 2,807 s each on 8 vCPUs (AMD EPYC, Intel Xeon).", "search for forms and paths on the learned potential PET-MAD, 2 runs (251 to 253 atoms): 3,974 to 10,736 s each on 16 vCPUs (Intel Xeon).", "force constants on the learned potential PET-MAD, from which DFT's optimiser starts, 23 runs (251 to 252 atoms): 80 to 391 s each on 8 vCPUs (AMD EPYC, Intel Xeon).", "r²SCAN relaxations of forms, paths and saddles in the DFT code, 24 runs (251 to 252 atoms): 16 to 194 s each on one H100.", "r²SCAN single point, with a search for lower electronic states, in the DFT code, 15 runs (251 to 252 atoms): 84 to 120 s each on one H100.", "PBEsol stresses of the perfect crystal, for its lattice, in the DFT code (2 atoms): 13 s on 16 vCPUs (AMD EPYC).", "PBEsol single point, with a search for lower electronic states, in the DFT code, 6 runs (251 to 252 atoms): 42 to 51 s each on one H100.", "RPBE stresses of the perfect crystal, for its lattice, in the DFT code (2 atoms): 13 s on 16 vCPUs (AMD EPYC).", "RPBE single point, with a search for lower electronic states, in the DFT code, 6 runs (251 to 252 atoms): 48 to 53 s each on one H100.", "r²SCAN single point, with a search for lower electronic states, in the DFT code (252 atoms): 91 s on one H200.", "PBEsol single point, with a search for lower electronic states, in the DFT code (252 atoms): 43 s on one H200.", "RPBE single point, with a search for lower electronic states, in the DFT code (252 atoms): 50 s on one H200.", "r²SCAN relaxations of forms, paths and saddles in the DFT code, 18 runs (95 to 96 atoms): 200 to 1,096 s each on 8 vCPUs (AMD EPYC, Intel Xeon).", "r²SCAN single point, with a search for lower electronic states, in the DFT code, 10 runs (95 to 96 atoms): 676 to 2,113 s each on 8 vCPUs (AMD EPYC, AMD EPYC 9755, Intel Xeon).", "PBEsol single point, with a search for lower electronic states, in the DFT code, 5 runs (95 to 96 atoms): 238 to 906 s each on 8 vCPUs (AMD EPYC, Intel Xeon).", "RPBE single point, with a search for lower electronic states, in the DFT code, 5 runs (95 to 96 atoms): 251 to 493 s each on 8 vCPUs (AMD EPYC)."]}